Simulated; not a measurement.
{"series": "Paramagnetic defects on a site of Hf in Hf₀.₅Zr₀.₅O₂ in hafnia's polar orthorhombic form, with Hf and Zr in alternate (001) planes, at the charge -3", "what_changes": "what is there (a small v is a vacancy)", "about": "These values are gathered from the members' own records, and the series may have further members that aren't given here. A pair of members is compared in the methods that have both. The methods disagree on it if two put it in opposite orders, each by more than any stated margin, and it's otherwise too close to tell if one is within that margin. Signs are counted likewise. A percentage is null where the mean size is within the margin. Agreement between methods doesn't show that they're right.", "quantities": [{"quantity": "the principal hyperfine coupling of ¹⁷⁷Hf, for the shell and along the axis where it's largest in HSE06, in MHz", "methods_and_checks": ["These are calculated by DFT in VASP, in HSE06, a dielectric-dependent PBE0, r²SCAN and PBEsol, all at HSE06's static structure, with no spin–orbit coupling. Even in the hybrids, a small isotropic part can be off by tens of per cent or more for that reason, as each record's tests on radicals show. Each cell has one k-point. For the same spin density a coupling goes as 1/S. Against measured couplings, HSE06's median error in size was 7% for nuclei other than transition-metal guests' own, which passed our check, and 39% for those, which missed it: d³ and d⁵ ions were too small, and the d⁷ and d⁸ ions of Co, Ni and Cu too large."], "members": [{"member": "Co_Hf, S = 1", "note": "a small coupling of Zr is rough", "HSE06": -0.77, "DD-PBE0": -0.79, "r²SCAN": -0.81, "PBEsol": -0.99}, {"member": "Pt_Hf, S = 1/2", "note": "a small coupling of Zr is rough; the PAW file's error in its metal's a is large; never the lowest charge", "HSE06": -4.58, "DD-PBE0": -4.5, "r²SCAN": -5.24, "PBEsol": -4.76}, {"member": "v_Hf, S = 1/2", "note": "a small coupling of Zr is rough; never the lowest charge", "HSE06": -22.5, "DD-PBE0": -21.8, "r²SCAN": -21.6, "PBEsol": -19.0}], "agreement": {"margin": 1.0, "all methods": {"on_each_member's_sign": {"agree": 2, "disagree": 0, "too_close_to_tell": 1}, "on_each_pair's_order": {"agree": 3, "disagree": 0}}, "DD-PBE0 against HSE06": {"on_each_member's_sign": {"agree": 2, "disagree": 0, "too_close_to_tell": 1}, "on_each_pair's_order": {"agree": 3, "disagree": 0}, "mean_difference": 0.253, "mean_absolute_difference_as_percent_of_the_mean_size": 2.9, "mean_absolute_difference_in_changes_between_members_as_percent_of_their_mean_size": 3.3}, "r²SCAN against HSE06": {"on_each_member's_sign": {"agree": 2, "disagree": 0, "too_close_to_tell": 1}, "on_each_pair's_order": {"agree": 3, "disagree": 0}, "mean_difference": 0.0667, "mean_absolute_difference_as_percent_of_the_mean_size": 5.7, "mean_absolute_difference_in_changes_between_members_as_percent_of_their_mean_size": 7.2}, "PBEsol against HSE06": {"on_each_member's_sign": {"agree": 2, "disagree": 0, "too_close_to_tell": 1}, "on_each_pair's_order": {"agree": 3, "disagree": 0}, "mean_difference": 1.03, "mean_absolute_difference_as_percent_of_the_mean_size": 14.0, "mean_absolute_difference_in_changes_between_members_as_percent_of_their_mean_size": 17.1}}}, {"quantity": "the principal hyperfine coupling of ¹⁷O, for the shell and along the axis where it's largest in HSE06, in MHz", "methods_and_checks": ["These are calculated by DFT in VASP, in HSE06, a dielectric-dependent PBE0, r²SCAN and PBEsol, all at HSE06's static structure, with no spin–orbit coupling. Even in the hybrids, a small isotropic part can be off by tens of per cent or more for that reason, as each record's tests on radicals show. Each cell has one k-point. For the same spin density a coupling goes as 1/S. Against measured couplings, HSE06's median error in size was 7% for nuclei other than transition-metal guests' own, which passed our check, and 39% for those, which missed it: d³ and d⁵ ions were too small, and the d⁷ and d⁸ ions of Co, Ni and Cu too large."], "members": [{"member": "Co_Hf, S = 1", "note": "a small coupling of Zr is rough", "HSE06": -16.8, "DD-PBE0": -17.0, "r²SCAN": -17.9, "PBEsol": -19.2}, {"member": "Pt_Hf, S = 1/2", "note": "a small coupling of Zr is rough; the PAW file's error in its metal's a is large; never the lowest charge", "HSE06": -137.0, "DD-PBE0": -136.0, "r²SCAN": -146.0, "PBEsol": -131.0}, {"member": "v_Hf, S = 1/2", "note": "a small coupling of Zr is rough; never the lowest charge", "HSE06": -292.0, "DD-PBE0": -284.0, "r²SCAN": -328.0, "PBEsol": -228.0}], "agreement": {"margin": 1.0, "all methods": {"on_each_member's_sign": {"agree": 3, "disagree": 0}, "on_each_pair's_order": {"agree": 3, "disagree": 0}}, "DD-PBE0 against HSE06": {"on_each_member's_sign": {"agree": 3, "disagree": 0}, "on_each_pair's_order": {"agree": 3, "disagree": 0}, "mean_difference": 2.93, "mean_absolute_difference_as_percent_of_the_mean_size": 2.1, "mean_absolute_difference_in_changes_between_members_as_percent_of_their_mean_size": 3.0}, "r²SCAN against HSE06": {"on_each_member's_sign": {"agree": 3, "disagree": 0}, "on_each_pair's_order": {"agree": 3, "disagree": 0}, "mean_difference": -15.4, "mean_absolute_difference_as_percent_of_the_mean_size": 10.3, "mean_absolute_difference_in_changes_between_members_as_percent_of_their_mean_size": 12.7}, "PBEsol against HSE06": {"on_each_member's_sign": {"agree": 3, "disagree": 0}, "on_each_pair's_order": {"agree": 3, "disagree": 0}, "mean_difference": 22.5, "mean_absolute_difference_as_percent_of_the_mean_size": 16.2, "mean_absolute_difference_in_changes_between_members_as_percent_of_their_mean_size": 24.1}}}, {"quantity": "the principal hyperfine coupling of ⁹¹Zr, for the shell and along the axis where it's largest in HSE06, in MHz", "methods_and_checks": ["These are calculated by DFT in VASP, in HSE06, a dielectric-dependent PBE0, r²SCAN and PBEsol, all at HSE06's static structure, with no spin–orbit coupling. Even in the hybrids, a small isotropic part can be off by tens of per cent or more for that reason, as each record's tests on radicals show. Each cell has one k-point. For the same spin density a coupling goes as 1/S. Against measured couplings, HSE06's median error in size was 7% for nuclei other than transition-metal guests' own, which passed our check, and 39% for those, which missed it: d³ and d⁵ ions were too small, and the d⁷ and d⁸ ions of Co, Ni and Cu too large."], "members": [{"member": "Co_Hf, S = 1", "note": "a small coupling of Zr is rough", "HSE06": -2.8, "DD-PBE0": -2.81, "r²SCAN": -2.31, "PBEsol": -1.75}, {"member": "Pt_Hf, S = 1/2", "note": "a small coupling of Zr is rough; the PAW file's error in its metal's a is large; never the lowest charge", "HSE06": -9.41, "DD-PBE0": -9.55, "r²SCAN": -9.41, "PBEsol": -10.0}, {"member": "v_Hf, S = 1/2", "note": "a small coupling of Zr is rough; never the lowest charge", "HSE06": -22.4, "DD-PBE0": -23.0, "r²SCAN": -23.4, "PBEsol": -26.1}], "agreement": {"margin": 1.0, "all methods": {"on_each_member's_sign": {"agree": 3, "disagree": 0}, "on_each_pair's_order": {"agree": 3, "disagree": 0}}, "DD-PBE0 against HSE06": {"on_each_member's_sign": {"agree": 3, "disagree": 0}, "on_each_pair's_order": {"agree": 3, "disagree": 0}, "mean_difference": -0.25, "mean_absolute_difference_as_percent_of_the_mean_size": 2.2, "mean_absolute_difference_in_changes_between_members_as_percent_of_their_mean_size": 3.0}, "r²SCAN against HSE06": {"on_each_member's_sign": {"agree": 3, "disagree": 0}, "on_each_pair's_order": {"agree": 3, "disagree": 0}, "mean_difference": -0.17, "mean_absolute_difference_as_percent_of_the_mean_size": 4.3, "mean_absolute_difference_in_changes_between_members_as_percent_of_their_mean_size": 7.6}, "PBEsol against HSE06": {"on_each_member's_sign": {"agree": 3, "disagree": 0}, "on_each_pair's_order": {"agree": 3, "disagree": 0}, "mean_difference": -1.08, "mean_absolute_difference_as_percent_of_the_mean_size": 15.4, "mean_absolute_difference_in_changes_between_members_as_percent_of_their_mean_size": 24.2}}}]}